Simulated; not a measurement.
{"subject": "a clean grain boundary", "material": "Ge (diamond)", "boundary": "Σ5 (310)[001] symmetric tilt boundary", "method": "Plane-wave PAW DFT in our DFT code, at 0 K, without vibrations or spin–orbit coupling. The cell is a periodic bicrystal of 68 atoms, with two equivalent boundaries about 15 Å apart. r²SCAN relaxed its atoms (to 0.01 eV/Å, from a shaken start in place of the program's test for saddles) and its third vector, with the other two held at r²SCAN's bulk lattice. The boundary's energy is the bicrystal's excess over the perfect crystal, on the same k-points in the plane. The work of separation is the energy to part one boundary into two faces in the same repeat, so it has no plastic work and no larger reconstruction. The faces are as the cut leaves them, and may keep part of the boundary. r²SCAN relaxed the faces on a coarser mesh, and their energy is on the bicrystal's. The values in HSE06 and PBEsol are single points on r²SCAN's structures, scaled evenly to each method's own bulk volume. The bicrystal's mesh has 8 k-points (6 in HSE06), a Gaussian smearing of 0.01 eV is extrapolated to none, and the smooth cutoff's middle is 450 eV in r²SCAN, 300 eV in HSE06 and 450 eV in PBEsol. The search for lower electronic states was on for these energies.", "search": "Potentials only proposed the structures. 1,085 trials, many with annealing, varied the grains' slide and the boundary's number of atoms, in repeats of up to 2 coincidence cells. Most ran on Tersoff's and Kumagai's potentials for silicon, scaled to this lattice, and the learned potential PET-MAD ranked the best. The first two searches, which were independent, ended on the same energy. r²SCAN relaxed 2 candidates, and this is the lowest that ended soundly, or the simplest within 0.003 J/m² plus 0.7% of it. The cut is the weakest that the potential found among 32 flat and wavy ones, with the two weakest compared in r²SCAN.", "lab_check": "Our energies of semiconductors' boundaries have no lab check, as we found no usable measurement in Si or Ge.", "our_tests": "These are of samples from all our crystals. Of 62 boundaries searched again, about three times as long and from other seeds, 4 fell by 3 to 5% in energy and no other by over 1%. In 30, grains 1.7 times as thick changed the energy by 1.3% on average (at most 6.5%), and the excess volume by 0.03 Å (10% of its mean). Relaxing 13 again, with no symmetry and the program's own tolerances and test for saddles, left 12 within 0.5%, while one grain of the other transformed. On six, VASP's r²SCAN was within 3% of our DFT code's in the work of separation, and in the energy within 4%, or 0.003 J/m² for a twin of 0.02.", "doubts": ["Its work of separation is an upper bound, as a larger repeat or a further search may find a weaker cut."], "geometry": {"relation": "The upper grain is the lower one turned by 180° about the boundary's normal.", "disorientation_deg": 36.9, "lower_grain's_directions": {"x": "[001]", "y": "[1-30]"}, "r²SCAN_lattice_constants_A": [5.677, 5.677, 5.677], "in_series": ["symmetric tilt about [001], at 36.9° (the tilt angle, which is 0° on (100))", "the misorientation of the (310) twin, on other planes through [001], at 0.0° (the plane's inclination to (310))"]}, "boundary_energy_J_m2": {"r²SCAN": 0.327, "HSE06": 0.332, "PBEsol": 0.26}, "work_of_separation_J_m2": {"r²SCAN": 2.01, "HSE06": 1.97, "PBEsol": 1.86}, "agreement": "The methods agree on the sign of the boundary's energy, and span 22% of r²SCAN's value. The methods agree on the sign of the work of separation, and span 7% of r²SCAN's value.", "r²SCAN_form": {"about": "A bond joins atoms within 3.07 Å. An atom is disturbed if its nearest shells, of twelve or more atoms, lie, as a root mean square, over a tenth of the shortest bond from their places in either grain. A hole's radius is the distance from its middle to the nearest nucleus. Counts are for one boundary.", "excess_volume_A3_per_A2": 0.15, "repeat_in_coincidence_cells": 1, "repeat's_area_A2": 51.0, "the_boundary's_plane_is": "no mirror or glide plane", "disturbed_atoms_per_nm2": 31.4, "net_bonds_missing_per_nm2": 0.0, "bonds_cut_in_separation_per_nm2": 7.9, "shortest_distances_A": {"bicrystal": {"Ge–Ge": 2.42}, "bulk": {"Ge–Ge": 2.46}}, "roomiest_hole's_radius_A": {"bicrystal": 2.63, "bulk": 2.46}}, "r²SCAN_sites": {"about": "The 11 most disturbed of the boundary's unlike sites, and then the bulk's.", "columns": ["element", "height_over_the_boundary_A", "in_each_repeat", "bonds", "shortest_bond_A", "mean_bond_A", "voronoi_volume_A3", "bader_charge_e"], "rows": [["Ge", 0.41, 2, 4, 2.46, 2.49, 24.1, -0.01], ["Ge", 0.94, 2, 4, 2.44, 2.49, 24.0, -0.01], ["Ge", 1.98, 2, 4, 2.43, 2.46, 23.3, -0.04], ["Ge", 1.04, 2, 4, 2.43, 2.45, 22.7, 0.0], ["Ge", 1.77, 2, 4, 2.47, 2.48, 24.1, 0.02], ["Ge", 2.66, 2, 4, 2.47, 2.48, 24.1, 0.01], ["Ge", 2.87, 2, 4, 2.42, 2.44, 22.1, 0.0], ["Ge", 3.73, 2, 4, 2.43, 2.46, 22.4, 0.0], ["Ge", 3.67, 2, 4, 2.42, 2.45, 22.7, 0.01], ["Ge", 4.5, 2, 4, 2.45, 2.47, 23.1, 0.01], ["Ge", 5.54, 2, 4, 2.43, 2.45, 22.6, 0.0], ["Ge", "bulk", null, 4, 2.46, 2.46, 22.9, 0.0]]}, "band_edges_eV": {"about": "The bicrystal's levels are of its sampled k-points alone, which can miss their extremes by tenths of an eV, and a level within about 0.05 eV of an edge can't be told from it. The grains' edges are the perfect crystal's, aligned by the potentials at the atoms in their middles, and where the grains differ, the edge nearer to midgap is taken, and their offset alone narrows the cell's gap. A level beyond its edge, or a gap wider than the crystal's, comes from that sampling or the thin grains, and means only that no level was found in the gap there.", "r²SCAN": {"gap": 1.02, "the_perfect_crystal's_gap": 0.35, "highest_filled_level_over_the_valence_edge": -0.34, "lowest_empty_level_over_the_conduction_edge": 0.33}, "HSE06": {"gap": 1.38, "the_perfect_crystal's_gap": 0.71, "highest_filled_level_over_the_valence_edge": -0.33, "lowest_empty_level_over_the_conduction_edge": 0.34}}, "r²SCAN_other_forms": [{"repeat_in_coincidence_cells": 1, "boundary_energy_J_m2": 0.413, "excess_volume_A3_per_A2": 0.08}], "r²SCAN_structure": {"about": "The relaxed bicrystal, in Cartesian Å. One boundary lies at z = 15.41, and the other at about 0.", "cell": [[5.677, 0.0, 0.0], [0.0, 8.976, 0.0], [0.0, 0.0, 30.814]], "atoms": ["Ge 3.50 2.24 0.41", "Ge 1.61 0.61 0.94", "Ge 2.44 4.36 1.04", "Ge 3.94 6.21 1.77", "Ge 5.38 1.81 1.98", "Ge 2.57 8.08 2.66", "Ge 1.02 3.64 2.87", "Ge 5.32 5.46 3.67", "Ge 4.00 0.82 3.73", "Ge 1.12 7.24 4.50", "Ge 2.54 2.66 4.55", "Ge 3.93 4.49 5.44", "Ge 5.40 8.97 5.54", "Ge 2.51 6.30 6.30", "Ge 1.14 1.81 6.38", "Ge 5.38 3.61 7.23", "Ge 3.94 8.04 7.29", "Ge 1.11 5.42 8.12", "Ge 2.54 0.88 8.17", "Ge 3.98 2.68 9.02", "Ge 5.35 7.17 9.10", "Ge 2.56 4.49 9.87", "Ge 1.09 8.97 9.96", "Ge 5.38 1.83 10.85", "Ge 3.95 6.22 10.91", "Ge 1.16 3.67 11.68", "Ge 2.49 8.00 11.74", "Ge 3.86 0.85 12.53", "Ge 5.40 5.38 12.75", "Ge 2.54 2.68 13.43", "Ge 1.10 7.25 13.64", "Ge 5.28 0.13 14.36", "Ge 4.45 3.87 14.47", "Ge 0.67 2.25 15.00", "Ge 2.17 6.74 15.81", "Ge 4.06 8.36 16.34", "Ge 3.23 4.62 16.45", "Ge 1.74 2.76 17.18", "Ge 0.30 7.17 17.38", "Ge 3.11 0.89 18.07", "Ge 4.65 5.34 18.28", "Ge 0.35 3.51 19.08", "Ge 1.68 8.16 19.14", "Ge 4.56 1.73 19.90", "Ge 3.14 6.32 19.96", "Ge 1.75 4.49 20.85", "Ge 0.28 0.00 20.94", "Ge 3.17 2.68 21.71", "Ge 4.54 7.17 21.79", "Ge 0.30 5.37 22.64", "Ge 1.73 0.94 22.69", "Ge 4.57 3.55 23.53", "Ge 3.14 8.10 23.58", "Ge 1.70 6.29 24.43", "Ge 0.33 1.81 24.51", "Ge 3.12 4.48 25.28", "Ge 4.59 0.00 25.37", "Ge 0.30 7.14 26.26", "Ge 1.72 2.75 26.32", "Ge 4.52 5.31 27.08", "Ge 3.19 0.97 27.14", "Ge 1.81 8.13 27.94", "Ge 0.27 3.60 28.15", "Ge 3.13 6.29 28.84", "Ge 4.58 1.73 29.05", "Ge 0.39 8.85 29.77", "Ge 1.22 5.10 29.88", "Ge 5.01 6.72 30.41"]}, "run_times": ["search for the boundary's low forms, on Tersoff's potential for silicon (in LAMMPS) and the learned potential PET-MAD: 422 s on 16 vCPUs (Intel Xeon).", "search for the boundary's low forms, on Kumagai's potential for silicon (in LAMMPS) and the learned potential PET-MAD: 398 s on 16 vCPUs (AMD EPYC).", "r²SCAN relaxation of the bulk, in our DFT code (2 atoms): 6 s on 16 vCPUs (AMD EPYC).", "r²SCAN relaxation of one form of the boundary, with single points of it and of the perfect crystal, in our DFT code, 2 runs (68 atoms): 66 to 70 s each on 16 vCPUs (AMD EPYC).", "search for the boundary's lowest vacancy and self-interstitial, on the search's potentials (136 atoms): 88 s on 16 vCPUs (AMD EPYC).", "r²SCAN relaxation of the boundary's supercell, in our DFT code, 2 runs (136 atoms): 46 to 47 s each on 16 vCPUs (AMD EPYC).", "search for the weakest cut, on the learned potential PET-MAD (68 atoms): 77 s on 16 vCPUs (AMD EPYC).", "r²SCAN relaxation and single point of the cleaved cell, in our DFT code, 2 runs (68 atoms): 137 to 142 s each on 16 vCPUs (AMD EPYC).", "r²SCAN single points of the bicrystal and the perfect crystal, in our DFT code, 2 runs (68 atoms): 118 to 162 s each on 16 vCPUs (AMD EPYC).", "HSE06 relaxation of the bulk, in our DFT code (2 atoms): 26 s on 16 vCPUs (AMD EPYC).", "HSE06 single points of the bicrystal and the perfect crystal, in our DFT code (68 atoms): 36 s on one H200.", "HSE06 single point of the cleaved cell, in our DFT code (68 atoms): 23 s on one H200.", "PBEsol relaxation of the bulk, in our DFT code (2 atoms): 5 s on 16 vCPUs (AMD EPYC).", "PBEsol single points of the bicrystal and the perfect crystal, in our DFT code (68 atoms): 115 s on 16 vCPUs (AMD EPYC).", "PBEsol single point of the cleaved cell, in our DFT code (68 atoms): 83 s on 16 vCPUs (AMD EPYC)."]}